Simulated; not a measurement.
{"series": "Diffusion of the Si interstitial along interfaces of NiSi (MnP type)", "what_changes": "the liner or cap", "about": "These values are gathered from the members' own records, and the series may have further members that aren't given here. A pair of members is compared in the methods that have both. The methods disagree on it if two put it in opposite orders, each by more than any stated margin, and it's otherwise too close to tell if one is within that margin. Signs are counted likewise. A percentage is null where the mean size is within the margin. Agreement between methods doesn't show that they're right.", "quantities": [{"quantity": "migration barrier in the easiest direction, in eV", "methods_and_checks": [{"for": ["coincidence interface of Pnma NiSi(010) with Ta-terminated WC-type TaN(0001)"], "about": "r²SCAN forms and saddles in the DFT code, from a learned potential's search, with the other methods as single points on those structures, scaled to their own lattices. They're at 0 K, with one defect in a small periodic cell. Each migration barrier counts from the lowest state in its own cell, so an interface that binds the mover can have a higher one than the crystal and still carry more. A migration barrier leaves out the cost of forming the defect. Antisites weren't sought beside a guest, while one of the host's own defects stands for any small group that was found with that atom less or more. Guests weren't tried inside the liner or cap. This sort missed its lab check, of activation energies along wires' interfaces. Differences between liners or caps were off by 0.39 eV, or 128% of their measured size. Real liners and caps are often amorphous, and ours are crystals."}, {"for": ["coincidence interface of Pnma NiSi(010) with two sheets of graphene"], "about": "r²SCAN+rVV10 forms and saddles in the DFT code, from a learned potential's search, with the other methods as single points on those structures, scaled to their own lattices. They're at 0 K, with one defect in a small periodic cell. Each migration barrier counts from the lowest state in its own cell, so an interface that binds the mover can have a higher one than the crystal and still carry more. A migration barrier leaves out the cost of forming the defect. Antisites weren't sought beside a guest, while one of the host's own defects stands for any small group that was found with that atom less or more. Guests weren't tried inside the liner or cap. This sort missed its lab check, of activation energies along wires' interfaces. Differences between liners or caps were off by 0.39 eV, or 128% of their measured size. Real liners and caps are often amorphous, and ours are crystals."}], "members": [{"member": "coincidence interface of Pnma NiSi(010) with Ta-terminated WC-type TaN(0001)", "note": "At the interface its lowest form is Si on Ni and what that has displaced, which in r²SCAN is 0.62 eV under the lowest listed one with no antisite. In the perfect crystal its lowest form is Si on Ni and what that has displaced, which in r²SCAN is 0.69 eV under the lowest listed one with no antisite. For the Si interstitial, at the interface: in this narrow cell it can travel through its periodic image, by a closed row of displaced atoms or by leaving a part of itself behind, which is no lone defect's route. Such forms, and the hops whose proposed paths do so, were set aside, though one such form lies 0.07 eV lower in r²SCAN, at the relaxations' settings. For the Si interstitial, at the interface: its lowest form has an atom on another element's site, and might come apart. For the Si interstitial, at the interface: its route along [100] passes a form with an atom on another element's site, and such routes weren't sought systematically. The clean interface already has Si near a site of the crystal's Ni (1.1 Å from the plane). Sites here are named by their atoms in the clean cell. So a guest or vacancy in such an atom's place is really on the other sublattice, and its binding includes that antisite's removal, while the other element in its place restores the crystal's order.", "r²SCAN": 1.54, "PBEsol": 1.62, "RPBE": 1.43}, {"member": "coincidence interface of Pnma NiSi(010) with two sheets of graphene", "note": "In the perfect crystal its lowest form is Si on Ni and what that has displaced, which in r²SCAN+rVV10 is 0.69 eV under the lowest listed one with no antisite.", "r²SCAN+rVV10": 0.67, "rev-vdW-DF2": 0.53, "RPBE+D4": 0.7}]}, {"quantity": "segregation energy of the lowest state, in eV (negative where it's bound)", "methods_and_checks": [{"for": ["coincidence interface of Pnma NiSi(010) with Ta-terminated WC-type TaN(0001)"], "about": "r²SCAN forms and saddles in the DFT code, from a learned potential's search, with the other methods as single points on those structures, scaled to their own lattices. They're at 0 K, with one defect in a small periodic cell. Each migration barrier counts from the lowest state in its own cell, so an interface that binds the mover can have a higher one than the crystal and still carry more. A migration barrier leaves out the cost of forming the defect. Antisites weren't sought beside a guest, while one of the host's own defects stands for any small group that was found with that atom less or more. Guests weren't tried inside the liner or cap. This sort missed its lab check, of activation energies along wires' interfaces. Differences between liners or caps were off by 0.39 eV, or 128% of their measured size. Real liners and caps are often amorphous, and ours are crystals."}, {"for": ["coincidence interface of Pnma NiSi(010) with two sheets of graphene"], "about": "r²SCAN+rVV10 forms and saddles in the DFT code, from a learned potential's search, with the other methods as single points on those structures, scaled to their own lattices. They're at 0 K, with one defect in a small periodic cell. Each migration barrier counts from the lowest state in its own cell, so an interface that binds the mover can have a higher one than the crystal and still carry more. A migration barrier leaves out the cost of forming the defect. Antisites weren't sought beside a guest, while one of the host's own defects stands for any small group that was found with that atom less or more. Guests weren't tried inside the liner or cap. This sort missed its lab check, of activation energies along wires' interfaces. Differences between liners or caps were off by 0.39 eV, or 128% of their measured size. Real liners and caps are often amorphous, and ours are crystals."}], "members": [{"member": "coincidence interface of Pnma NiSi(010) with Ta-terminated WC-type TaN(0001)", "note": "At the interface its lowest form is Si on Ni and what that has displaced, which in r²SCAN is 0.62 eV under the lowest listed one with no antisite. In the perfect crystal its lowest form is Si on Ni and what that has displaced, which in r²SCAN is 0.69 eV under the lowest listed one with no antisite. For the Si interstitial, at the interface: in this narrow cell it can travel through its periodic image, by a closed row of displaced atoms or by leaving a part of itself behind, which is no lone defect's route. Such forms, and the hops whose proposed paths do so, were set aside, though one such form lies 0.07 eV lower in r²SCAN, at the relaxations' settings. For the Si interstitial, at the interface: its lowest form has an atom on another element's site, and might come apart. For the Si interstitial, at the interface: its route along [100] passes a form with an atom on another element's site, and such routes weren't sought systematically. For the Si interstitial, in the perfect crystal: its lowest form has an atom on another element's site, and might come apart. The clean interface already has Si near a site of the crystal's Ni (1.1 Å from the plane). Sites here are named by their atoms in the clean cell. So a guest or vacancy in such an atom's place is really on the other sublattice, and its binding includes that antisite's removal, while the other element in its place restores the crystal's order.", "r²SCAN": -2.6, "PBEsol": -2.62, "RPBE": -2.37}, {"member": "coincidence interface of Pnma NiSi(010) with two sheets of graphene", "note": "In the perfect crystal its lowest form is Si on Ni and what that has displaced, which in r²SCAN+rVV10 is 0.69 eV under the lowest listed one with no antisite. For the Si interstitial, in the perfect crystal: its lowest form has an atom on another element's site, and might come apart.", "r²SCAN+rVV10": -2.97, "rev-vdW-DF2": -2.73, "RPBE+D4": -3.18}]}, {"quantity": "migration barrier in the easiest direction less the perfect crystal's, in eV", "methods_and_checks": [{"for": ["coincidence interface of Pnma NiSi(010) with Ta-terminated WC-type TaN(0001)"], "about": "r²SCAN forms and saddles in the DFT code, from a learned potential's search, with the other methods as single points on those structures, scaled to their own lattices. They're at 0 K, with one defect in a small periodic cell. Each migration barrier counts from the lowest state in its own cell, so an interface that binds the mover can have a higher one than the crystal and still carry more. A migration barrier leaves out the cost of forming the defect. Antisites weren't sought beside a guest, while one of the host's own defects stands for any small group that was found with that atom less or more. Guests weren't tried inside the liner or cap. This sort missed its lab check, of activation energies along wires' interfaces. Differences between liners or caps were off by 0.39 eV, or 128% of their measured size. Real liners and caps are often amorphous, and ours are crystals."}, {"for": ["coincidence interface of Pnma NiSi(010) with two sheets of graphene"], "about": "r²SCAN+rVV10 forms and saddles in the DFT code, from a learned potential's search, with the other methods as single points on those structures, scaled to their own lattices. They're at 0 K, with one defect in a small periodic cell. Each migration barrier counts from the lowest state in its own cell, so an interface that binds the mover can have a higher one than the crystal and still carry more. A migration barrier leaves out the cost of forming the defect. Antisites weren't sought beside a guest, while one of the host's own defects stands for any small group that was found with that atom less or more. Guests weren't tried inside the liner or cap. This sort missed its lab check, of activation energies along wires' interfaces. Differences between liners or caps were off by 0.39 eV, or 128% of their measured size. Real liners and caps are often amorphous, and ours are crystals."}], "members": [{"member": "coincidence interface of Pnma NiSi(010) with Ta-terminated WC-type TaN(0001)", "note": "At the interface its lowest form is Si on Ni and what that has displaced, which in r²SCAN is 0.62 eV under the lowest listed one with no antisite. In the perfect crystal its lowest form is Si on Ni and what that has displaced, which in r²SCAN is 0.69 eV under the lowest listed one with no antisite. For the Si interstitial, at the interface: in this narrow cell it can travel through its periodic image, by a closed row of displaced atoms or by leaving a part of itself behind, which is no lone defect's route. Such forms, and the hops whose proposed paths do so, were set aside, though one such form lies 0.07 eV lower in r²SCAN, at the relaxations' settings. For the Si interstitial, at the interface: its lowest form has an atom on another element's site, and might come apart. For the Si interstitial, at the interface: its route along [100] passes a form with an atom on another element's site, and such routes weren't sought systematically. For the Si interstitial, in the perfect crystal: its lowest form has an atom on another element's site, and might come apart. The clean interface already has Si near a site of the crystal's Ni (1.1 Å from the plane). Sites here are named by their atoms in the clean cell. So a guest or vacancy in such an atom's place is really on the other sublattice, and its binding includes that antisite's removal, while the other element in its place restores the crystal's order.", "r²SCAN": 0.39, "PBEsol": 0.49, "RPBE": 0.38}, {"member": "coincidence interface of Pnma NiSi(010) with two sheets of graphene", "note": "In the perfect crystal its lowest form is Si on Ni and what that has displaced, which in r²SCAN+rVV10 is 0.69 eV under the lowest listed one with no antisite. For the Si interstitial, in the perfect crystal: its lowest form has an atom on another element's site, and might come apart.", "r²SCAN+rVV10": -0.49, "rev-vdW-DF2": -0.62, "RPBE+D4": -0.36}]}, {"quantity": "activation energy of that mover's dilute flux in the easiest direction less the perfect crystal's, in eV (with the segregation energy counted)", "methods_and_checks": [{"for": ["coincidence interface of Pnma NiSi(010) with Ta-terminated WC-type TaN(0001)"], "about": "r²SCAN forms and saddles in the DFT code, from a learned potential's search, with the other methods as single points on those structures, scaled to their own lattices. They're at 0 K, with one defect in a small periodic cell. Each migration barrier counts from the lowest state in its own cell, so an interface that binds the mover can have a higher one than the crystal and still carry more. A migration barrier leaves out the cost of forming the defect. Antisites weren't sought beside a guest, while one of the host's own defects stands for any small group that was found with that atom less or more. Guests weren't tried inside the liner or cap. This sort missed its lab check, of activation energies along wires' interfaces. Differences between liners or caps were off by 0.39 eV, or 128% of their measured size. Real liners and caps are often amorphous, and ours are crystals."}, {"for": ["coincidence interface of Pnma NiSi(010) with two sheets of graphene"], "about": "r²SCAN+rVV10 forms and saddles in the DFT code, from a learned potential's search, with the other methods as single points on those structures, scaled to their own lattices. They're at 0 K, with one defect in a small periodic cell. Each migration barrier counts from the lowest state in its own cell, so an interface that binds the mover can have a higher one than the crystal and still carry more. A migration barrier leaves out the cost of forming the defect. Antisites weren't sought beside a guest, while one of the host's own defects stands for any small group that was found with that atom less or more. Guests weren't tried inside the liner or cap. This sort missed its lab check, of activation energies along wires' interfaces. Differences between liners or caps were off by 0.39 eV, or 128% of their measured size. Real liners and caps are often amorphous, and ours are crystals."}], "members": [{"member": "coincidence interface of Pnma NiSi(010) with Ta-terminated WC-type TaN(0001)", "note": "At the interface its lowest form is Si on Ni and what that has displaced, which in r²SCAN is 0.62 eV under the lowest listed one with no antisite. In the perfect crystal its lowest form is Si on Ni and what that has displaced, which in r²SCAN is 0.69 eV under the lowest listed one with no antisite. For the Si interstitial, at the interface: in this narrow cell it can travel through its periodic image, by a closed row of displaced atoms or by leaving a part of itself behind, which is no lone defect's route. Such forms, and the hops whose proposed paths do so, were set aside, though one such form lies 0.07 eV lower in r²SCAN, at the relaxations' settings. For the Si interstitial, at the interface: its lowest form has an atom on another element's site, and might come apart. For the Si interstitial, at the interface: its route along [100] passes a form with an atom on another element's site, and such routes weren't sought systematically. For the Si interstitial, in the perfect crystal: its lowest form has an atom on another element's site, and might come apart. The clean interface already has Si near a site of the crystal's Ni (1.1 Å from the plane). Sites here are named by their atoms in the clean cell. So a guest or vacancy in such an atom's place is really on the other sublattice, and its binding includes that antisite's removal, while the other element in its place restores the crystal's order.", "r²SCAN": -2.21, "PBEsol": -2.13, "RPBE": -1.99}, {"member": "coincidence interface of Pnma NiSi(010) with two sheets of graphene", "note": "In the perfect crystal its lowest form is Si on Ni and what that has displaced, which in r²SCAN+rVV10 is 0.69 eV under the lowest listed one with no antisite. For the Si interstitial, in the perfect crystal: its lowest form has an atom on another element's site, and might come apart.", "r²SCAN+rVV10": -3.46, "rev-vdW-DF2": -3.35, "RPBE+D4": -3.54}]}]}